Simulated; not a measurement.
{"series": "Ordered monolayers: R–SO₃H → RSO₃* + H*; bare monoclinic ZrO₂(001); 3.73 molecules per nm²", "what_changes": "the tail", "about": "These values are gathered from the members' own records, and the series may have further members that aren't given here. A pair of members is compared in the methods that have both. The methods disagree on it if two put it in opposite orders, each by more than any stated margin, and it's otherwise too close to tell if one is within that margin. Signs are counted likewise. A percentage is null where the mean size is within the margin. Agreement between methods doesn't show that they're right.", "quantities": [{"quantity": "the energy of the equation, per molecule, in eV", "methods_and_checks": ["Plane-wave PAW DFT in VASP 6.6.1, at 0 K with no vibrations. rev-vdW-DF2 relaxed the structures, and r²SCAN+rVV10, optB88-vdW and BEEF-vdW are single points on those. These calculations missed our marks against measured monolayers, as their changes of work function are off by 69 to 87%, mostly too negative, and their energies are unchecked. A second, harder search of 55 random layers found a packing over 0.1 eV lower for 3 of them, by up to 0.3 eV (16%). It moved their changes of work function, which depend strongly on the packing, by about 0.14 eV (12%) on average, and by up to 1.6 eV."], "members": [{"member": "R = butyl", "rev-vdW-DF2": -2.9, "r²SCAN+rVV10": -3.18, "optB88-vdW": -3.21, "BEEF-vdW": -2.28}, {"member": "R = phenyl", "note": "One of the face's O has moved by 0.8 Å under the layer, and the values include that change of the face.", "rev-vdW-DF2": -2.73, "r²SCAN+rVV10": -3.04, "optB88-vdW": -3.05, "BEEF-vdW": -2.17}, {"member": "R = octyl", "rev-vdW-DF2": -3.27, "r²SCAN+rVV10": -3.55, "optB88-vdW": -3.73, "BEEF-vdW": -2.58}, {"member": "R = 1H,1H,2H,2H-perfluorodecyl", "rev-vdW-DF2": -3.37, "r²SCAN+rVV10": -3.82, "optB88-vdW": -4.07, "BEEF-vdW": -2.99}, {"member": "R = dodecyl", "rev-vdW-DF2": -3.61, "r²SCAN+rVV10": -3.91, "optB88-vdW": -4.21, "BEEF-vdW": -2.84}, {"member": "R = octadecyl", "rev-vdW-DF2": -4.15, "r²SCAN+rVV10": -4.45, "optB88-vdW": -4.97, "BEEF-vdW": -3.25}], "agreement": {"margin": 0.1, "all methods": {"on_each_member's_sign": {"agree": 6, "disagree": 0}, "on_each_pair's_order": {"agree": 13, "disagree": 1, "too_close_to_tell": 1}}, "r²SCAN+rVV10 against rev-vdW-DF2": {"on_each_member's_sign": {"agree": 6, "disagree": 0}, "on_each_pair's_order": {"agree": 13, "disagree": 0, "too_close_to_tell": 2}, "mean_difference": -0.32, "mean_absolute_difference_as_percent_of_the_mean_size": 9.6, "mean_absolute_difference_in_changes_between_members_as_percent_of_their_mean_size": 10.1}, "optB88-vdW against rev-vdW-DF2": {"on_each_member's_sign": {"agree": 6, "disagree": 0}, "on_each_pair's_order": {"agree": 14, "disagree": 0, "too_close_to_tell": 1}, "mean_difference": -0.535, "mean_absolute_difference_as_percent_of_the_mean_size": 16.0, "mean_absolute_difference_in_changes_between_members_as_percent_of_their_mean_size": 41.1}, "BEEF-vdW against rev-vdW-DF2": {"on_each_member's_sign": {"agree": 6, "disagree": 0}, "on_each_pair's_order": {"agree": 13, "disagree": 1, "too_close_to_tell": 1}, "mean_difference": 0.653, "mean_absolute_difference_as_percent_of_the_mean_size": 19.6, "mean_absolute_difference_in_changes_between_members_as_percent_of_their_mean_size": 35.4}}}, {"quantity": "the change of work function, in eV", "methods_and_checks": ["Plane-wave PAW DFT in VASP 6.6.1, at 0 K with no vibrations. rev-vdW-DF2 relaxed the structures, and r²SCAN+rVV10, optB88-vdW and BEEF-vdW are single points on those. These calculations missed our marks against measured monolayers, as their changes of work function are off by 69 to 87%, mostly too negative, and their energies are unchecked. A second, harder search of 55 random layers found a packing over 0.1 eV lower for 3 of them, by up to 0.3 eV (16%). It moved their changes of work function, which depend strongly on the packing, by about 0.14 eV (12%) on average, and by up to 1.6 eV."], "members": [{"member": "R = butyl", "rev-vdW-DF2": -1.22, "r²SCAN+rVV10": -1.23, "optB88-vdW": -1.23, "BEEF-vdW": -1.15}, {"member": "R = phenyl", "note": "One of the face's O has moved by 0.8 Å under the layer, and the values include that change of the face.", "rev-vdW-DF2": -2.4, "r²SCAN+rVV10": -2.43, "optB88-vdW": -2.41, "BEEF-vdW": -2.3}, {"member": "R = octyl", "rev-vdW-DF2": -1.31, "r²SCAN+rVV10": -1.33, "optB88-vdW": -1.32, "BEEF-vdW": -1.24}, {"member": "R = 1H,1H,2H,2H-perfluorodecyl", "rev-vdW-DF2": 0.43, "r²SCAN+rVV10": 0.45, "optB88-vdW": 0.43, "BEEF-vdW": 0.52}, {"member": "R = dodecyl", "rev-vdW-DF2": -1.3, "r²SCAN+rVV10": -1.32, "optB88-vdW": -1.31, "BEEF-vdW": -1.23}, {"member": "R = octadecyl", "rev-vdW-DF2": -1.27, "r²SCAN+rVV10": -1.29, "optB88-vdW": -1.28, "BEEF-vdW": -1.2}], "agreement": {"margin": 0.3, "all methods": {"on_each_member's_sign": {"agree": 6, "disagree": 0}, "on_each_pair's_order": {"agree": 9, "disagree": 0, "too_close_to_tell": 6}}, "r²SCAN+rVV10 against rev-vdW-DF2": {"on_each_member's_sign": {"agree": 6, "disagree": 0}, "on_each_pair's_order": {"agree": 9, "disagree": 0, "too_close_to_tell": 6}, "mean_difference": -0.0133, "mean_absolute_difference_as_percent_of_the_mean_size": 1.5, "mean_absolute_difference_in_changes_between_members_as_percent_of_their_mean_size": 1.9}, "optB88-vdW against rev-vdW-DF2": {"on_each_member's_sign": {"agree": 6, "disagree": 0}, "on_each_pair's_order": {"agree": 9, "disagree": 0, "too_close_to_tell": 6}, "mean_difference": -0.00833, "mean_absolute_difference_as_percent_of_the_mean_size": 0.6, "mean_absolute_difference_in_changes_between_members_as_percent_of_their_mean_size": 0.3}, "BEEF-vdW against rev-vdW-DF2": {"on_each_member's_sign": {"agree": 6, "disagree": 0}, "on_each_pair's_order": {"agree": 9, "disagree": 0, "too_close_to_tell": 6}, "mean_difference": 0.0783, "mean_absolute_difference_as_percent_of_the_mean_size": 5.9, "mean_absolute_difference_in_changes_between_members_as_percent_of_their_mean_size": 1.5}}}]}